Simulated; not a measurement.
{"series": "Wet etching by HF₂⁻, with 3 further water molecules: Si–CH₂SiH₃, with OH or F on the centre", "what_changes": "the number of F groups on the centre", "about": "These values are gathered from the members' own records, and the series may have further members that aren't given here. A pair of members is compared in the methods that have both. The methods disagree on it if two put it in opposite orders, each by more than any stated margin, and it's otherwise too close to tell if one is within that margin. Signs are counted likewise. A percentage is null where the mean size is within the margin. Agreement between methods doesn't show that they're right.", "quantities": [{"quantity": "the free-energy barrier at 25 °C, in kJ/mol, as the largest rise from the separate reactants, their complex or an intermediate", "methods_and_checks": ["Each cluster is a free molecule, whose name gives the bond that breaks after a dash, or as atoms 1 and 2 of its SMILES, and one step's rate isn't a film's etch rate. The functionals' values are def2-TZVPD single points by PySCF 2.15.1, in SMD water unless another continuum is named, on B3LYP-D4's structures, which a learned potential proposed, and with B3LYP-D4's vibrations. Any CCSD(T) is Psi4 1.11's DLPNO, with MP2's correction to the basis limit and ωB97M-V's solvation. The separate reactants are the cluster alone, and the etchant with its waters, each at 1 mol/L but for water, which is pure. Every method's barrier is along the path whose top is the lowest found by ωB97M-V, though it may start from a minimum beside that path, and every method's highest free energy is on that same path, which needn't be the lowest by the other methods. These calculations missed their check against measurements. ωB97M-V's barriers are 13 kJ/mol (17%) off on average for molecules in water, and order 49 of 53 clearly different pairs rightly, but its differences are about as far off as the measured ones are large. Against films' etch rates it's 27 kJ/mol (30%) off for Si, Ge and their compounds, and 44 (54%) too low for metals' oxides. It orders only 24 of 35 clear pairs of films rightly, and wrongly makes nitride faster than silica in dilute HF, and Ge slower than Si in H₂O₂."], "members": [{"member": "Si(OH)₃–CH₂SiH₃", "note": "Associative.", "ωB97M-V": 152.7, "PBE0-D3(BJ)": 146.3, "r²SCAN-D4": 135.0, "LC-ωPBE-D3(BJ)": 170.4, "CCSD(T)": 157.1, "ωB97M-V in C-PCM": 145.8}, {"member": "Si(OH)₂F–CH₂SiH₃", "note": "Associative.", "ωB97M-V": 144.8, "PBE0-D3(BJ)": 147.1, "r²SCAN-D4": 127.9, "LC-ωPBE-D3(BJ)": 152.9, "CCSD(T)": 154.5, "ωB97M-V in C-PCM": 148.9}, {"member": "Si(OH)F₂–CH₂SiH₃", "note": "Associative. Its record lists a doubt.", "ωB97M-V": 116.7, "PBE0-D3(BJ)": 119.7, "r²SCAN-D4": 100.1, "LC-ωPBE-D3(BJ)": 127.7, "CCSD(T)": 125.9, "ωB97M-V in C-PCM": 117.3}, {"member": "SiF₃–CH₂SiH₃", "note": "Associative.", "ωB97M-V": 112.2, "PBE0-D3(BJ)": 116.8, "r²SCAN-D4": 95.0, "LC-ωPBE-D3(BJ)": 121.2, "CCSD(T)": 131.5, "ωB97M-V in C-PCM": 116.2}], "agreement": {"margin": 4.0, "all methods": {"on_each_member's_sign": {"agree": 4, "disagree": 0}, "on_each_pair's_order": {"agree": 4, "disagree": 1, "too_close_to_tell": 1}}, "PBE0-D3(BJ) against ωB97M-V": {"on_each_member's_sign": {"agree": 4, "disagree": 0}, "on_each_pair's_order": {"agree": 4, "disagree": 0, "too_close_to_tell": 2}, "mean_difference": 0.875, "mean_absolute_difference_as_percent_of_the_mean_size": 3.1, "mean_absolute_difference_in_changes_between_members_as_percent_of_their_mean_size": 22.5}, "r²SCAN-D4 against ωB97M-V": {"on_each_member's_sign": {"agree": 4, "disagree": 0}, "on_each_pair's_order": {"agree": 6, "disagree": 0}, "mean_difference": -17.1, "mean_absolute_difference_as_percent_of_the_mean_size": 13.0, "mean_absolute_difference_in_changes_between_members_as_percent_of_their_mean_size": 2.4}, "LC-ωPBE-D3(BJ) against ωB97M-V": {"on_each_member's_sign": {"agree": 4, "disagree": 0}, "on_each_pair's_order": {"agree": 6, "disagree": 0}, "mean_difference": 11.5, "mean_absolute_difference_as_percent_of_the_mean_size": 8.7, "mean_absolute_difference_in_changes_between_members_as_percent_of_their_mean_size": 20.6}, "CCSD(T) against ωB97M-V": {"on_each_member's_sign": {"agree": 4, "disagree": 0}, "on_each_pair's_order": {"agree": 4, "disagree": 1, "too_close_to_tell": 1}, "mean_difference": 10.6, "mean_absolute_difference_as_percent_of_the_mean_size": 8.1, "mean_absolute_difference_in_changes_between_members_as_percent_of_their_mean_size": 30.2}, "ωB97M-V in C-PCM against ωB97M-V": {"on_each_member's_sign": {"agree": 4, "disagree": 0}, "on_each_pair's_order": {"agree": 4, "disagree": 0, "too_close_to_tell": 2}, "mean_difference": 0.45, "mean_absolute_difference_as_percent_of_the_mean_size": 3.0, "mean_absolute_difference_in_changes_between_members_as_percent_of_their_mean_size": 24.3}}}, {"quantity": "the path's highest free energy above the separate reactants at 25 °C, in kJ/mol", "methods_and_checks": ["Each cluster is a free molecule, whose name gives the bond that breaks after a dash, or as atoms 1 and 2 of its SMILES, and one step's rate isn't a film's etch rate. The functionals' values are def2-TZVPD single points by PySCF 2.15.1, in SMD water unless another continuum is named, on B3LYP-D4's structures, which a learned potential proposed, and with B3LYP-D4's vibrations. Any CCSD(T) is Psi4 1.11's DLPNO, with MP2's correction to the basis limit and ωB97M-V's solvation. The separate reactants are the cluster alone, and the etchant with its waters, each at 1 mol/L but for water, which is pure. Every method's barrier is along the path whose top is the lowest found by ωB97M-V, though it may start from a minimum beside that path, and every method's highest free energy is on that same path, which needn't be the lowest by the other methods. These calculations missed their check against measurements. ωB97M-V's barriers are 13 kJ/mol (17%) off on average for molecules in water, and order 49 of 53 clearly different pairs rightly, but its differences are about as far off as the measured ones are large. Against films' etch rates it's 27 kJ/mol (30%) off for Si, Ge and their compounds, and 44 (54%) too low for metals' oxides. It orders only 24 of 35 clear pairs of films rightly, and wrongly makes nitride faster than silica in dilute HF, and Ge slower than Si in H₂O₂."], "members": [{"member": "Si(OH)₃–CH₂SiH₃", "ωB97M-V": 152.7, "PBE0-D3(BJ)": 146.3, "r²SCAN-D4": 135.0, "LC-ωPBE-D3(BJ)": 170.4, "CCSD(T)": 157.1, "ωB97M-V in C-PCM": 145.8}, {"member": "Si(OH)₂F–CH₂SiH₃", "ωB97M-V": 144.8, "PBE0-D3(BJ)": 147.1, "r²SCAN-D4": 127.9, "LC-ωPBE-D3(BJ)": 152.9, "CCSD(T)": 154.5, "ωB97M-V in C-PCM": 148.9}, {"member": "Si(OH)F₂–CH₂SiH₃", "ωB97M-V": 116.7, "PBE0-D3(BJ)": 119.7, "r²SCAN-D4": 100.1, "LC-ωPBE-D3(BJ)": 127.7, "CCSD(T)": 125.9, "ωB97M-V in C-PCM": 117.3}, {"member": "SiF₃–CH₂SiH₃", "ωB97M-V": 112.2, "PBE0-D3(BJ)": 116.8, "r²SCAN-D4": 95.0, "LC-ωPBE-D3(BJ)": 121.2, "CCSD(T)": 131.5, "ωB97M-V in C-PCM": 116.2}], "agreement": {"margin": 4.0, "all methods": {"on_each_member's_sign": {"agree": 4, "disagree": 0}, "on_each_pair's_order": {"agree": 4, "disagree": 1, "too_close_to_tell": 1}}, "PBE0-D3(BJ) against ωB97M-V": {"on_each_member's_sign": {"agree": 4, "disagree": 0}, "on_each_pair's_order": {"agree": 4, "disagree": 0, "too_close_to_tell": 2}, "mean_difference": 0.875, "mean_absolute_difference_as_percent_of_the_mean_size": 3.1, "mean_absolute_difference_in_changes_between_members_as_percent_of_their_mean_size": 22.5}, "r²SCAN-D4 against ωB97M-V": {"on_each_member's_sign": {"agree": 4, "disagree": 0}, "on_each_pair's_order": {"agree": 6, "disagree": 0}, "mean_difference": -17.1, "mean_absolute_difference_as_percent_of_the_mean_size": 13.0, "mean_absolute_difference_in_changes_between_members_as_percent_of_their_mean_size": 2.4}, "LC-ωPBE-D3(BJ) against ωB97M-V": {"on_each_member's_sign": {"agree": 4, "disagree": 0}, "on_each_pair's_order": {"agree": 6, "disagree": 0}, "mean_difference": 11.5, "mean_absolute_difference_as_percent_of_the_mean_size": 8.7, "mean_absolute_difference_in_changes_between_members_as_percent_of_their_mean_size": 20.6}, "CCSD(T) against ωB97M-V": {"on_each_member's_sign": {"agree": 4, "disagree": 0}, "on_each_pair's_order": {"agree": 4, "disagree": 1, "too_close_to_tell": 1}, "mean_difference": 10.6, "mean_absolute_difference_as_percent_of_the_mean_size": 8.1, "mean_absolute_difference_in_changes_between_members_as_percent_of_their_mean_size": 30.2}, "ωB97M-V in C-PCM against ωB97M-V": {"on_each_member's_sign": {"agree": 4, "disagree": 0}, "on_each_pair's_order": {"agree": 4, "disagree": 0, "too_close_to_tell": 2}, "mean_difference": 0.45, "mean_absolute_difference_as_percent_of_the_mean_size": 3.0, "mean_absolute_difference_in_changes_between_members_as_percent_of_their_mean_size": 24.3}}}]}